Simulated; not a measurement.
{"formula": "CaRuF5", "space_group": "P2_1/c", "property": "altermagnetism and spin splitting", "method": {"name": "r²SCAN", "program": "dft", "known_error": "Its classing of a given order agreed with a second analysis for all 137 antiferromagnets in our tests, so it is as sure as the calculated order and structure."}, "notes": ["These values belong to the calculated collinear order, which may well not be the real one, and another order would have others.", "In the calculated order, spins are opposed in all of the Ru–Ru pairs at 3.80 Å and in none at 5.46 Å. The real crystal's pattern can be another.", "The remaining notes are on the crystal's structure and ground state.", "r²SCAN can choose the wrong magnetic order, or give one to a crystal that really has none."], "caution": "Some of these results are doubtful; see the notes after them.", "structure": {"cell": {"a": 5.458, "b": 10.388, "c": 7.608, "beta": 109.69}, "sites": [["Ca", "4e", 0.0371, 0.0204, 0.2573], ["Ru", "4e", 0.388, 0.2467, 0.6017], ["F", "4e", 0.0913, 0.1211, 0.5558], ["F", "4e", 0.1398, 0.1091, -0.0015], ["F", "4e", 0.3169, 0.6389, 0.3593], ["F", "4e", 0.3744, 0.1781, 0.3475], ["F", "4e", 0.3818, 0.6027, 0.7937]], "relaxed_in": "r²SCAN", "starting_structure": "a guess, made by putting other elements into another crystal's structure, and relaxing or resizing it with learned potentials"}, "values": {"is_altermagnet": false, "largest_spin_moment_within_a_sphere_μB": 0.63, "best_other_order_less_best_altermagnet_meV_per_magnetic_atom": -0.2}, "ground_state": {"method": "r²SCAN", "program": "dft", "energy_above_hull_meV_per_atom": 38, "magnetic_order": "antiferromagnetic", "kind_of_order_is_decided_in_this_method": false}, "notes_on_the_results": {"notes": ["It isn't an altermagnet, since an inversion takes one spin's atoms to the other's, which makes the two spins' bands the same at every k-point. Of the orders that were searched, the best altermagnet lies within 1 meV per Ru of it, which is too close to rank. That compares the best order of each sort on the structure and k-points of the search's rougher runs, and so leaves out what each gains by relaxing.", "The remaining notes are on the crystal's structure and ground state.", "The magnetic order is undecided, since the lowest states are too close to rank with confidence.", "The gap depends on the order: in r²SCAN and on the same k-points, another state, with a net moment of 0.5 μB per formula unit, has a gap that is 0.13 eV narrower.", "Without a U, the gap in r²SCAN of a compound with moments on an open d shell can be several times too narrow.", "The ground state leaves out spin–orbit coupling, which is strong on Ru, and can change or remove the moments, and with them the order and any gap."]}}